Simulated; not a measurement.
{"film": "amorphous In–Ga–Zn oxide (In:Ga:Zn = 1:3:6)", "defect": "one F in place of an O", "series": "F atoms in place of O in amorphous In–Ga–Zn oxide (In:Ga:Zn = 1:3:6), from site to site", "method": "Plane-wave PAW DFT in our DFT code, at the one k-point (¼, ¼, ¼) and at the film's own fixed lattice. r²SCAN found the structures, with the middle of a smooth cutoff at 330 eV in the searches and then at 540 eV. HSE06, DD-PBE0 and HISS are single points at those structures, at 510 eV. DD-PBE0 has 1/ε∞ = 0.288 of exact exchange, by the film's calculated ε∞, and HISS is a double range-separated hybrid. An even number of electrons was relaxed without spin, and then tested for a lower magnetic state in r²SCAN, but not in the hybrids. \"HSE06, relaxed\" is no single point, but has each structure converged again in HSE06. At each charge DFT relaxed starting structures about the site. Where a first round of those gave a form of the wanted sort, with an even number of electrons, a learned potential proposed more. The lowest form of that sort was taken, which needn't be the lowest in the cell. Where hops were searched, it then settled, step by step, into any lower minimum that it reaches with its charge kept, either over less than 0.2 eV or, if that minimum is no hop away, by a way no higher than its lowest hop. The film wasn't annealed about it. At +1 it's the ion F⁻ at the chosen O's site, or within 2.5 Å of it. At −1, r²SCAN searched for a form that traps two further electrons on metals, of which one lies within 4.2 Å of that site or of the ion. Where there is none, or the level (+1/−1) lies over the conduction edge, it's a shallow donor as far as this search shows, and any such trap is at most metastable. Its starts had the ion at or beside its site, so that form and level are for an ion that has had no time to diffuse away. Parting into a neutral vacancy and a distant ion is often lower, and is estimated apart, where both were calculated. That adds the vacancy's formation energy to that of the added ion that is its cell's lowest in r²SCAN, with no interaction or barrier. Charge 0 wasn't searched, since all three traps of one electron that we tested gave it to the band in a larger cell. A hop moves the defect by over 1.5 Å, or changes which anions are bonded to each other. It keeps its charge all the way, and in r²SCAN has a barrier back of at least 0.15 eV. Ways on which the charge leaves for a band weren't aimed at, and don't count. A move of under 2.5 Å counts only if the ion both loses a metal and gains one. Changing places with an O was hardly searched. A hop may only cross the void that it's in, and leaving that can take several times as much, so the lowest doesn't show how mobile it is. Its hops were aimed at places between the film's atoms. Most leave its own site vacant, though an O may move in. Those by way of a second vacancy, which may be far lower, weren't searched. A hop's barrier is r²SCAN's highest saddle over the start, with no zero-point energy or correction for images. Where it has several, those within 0.1 eV of that one were tested too, and some lower ones, as where its prefactor is large. Its rate adds the waiting time over any of them that lengthens the wait by a quarter or more in some method. An untested one may still be the slowest. A rate is along that one way, and counts no time in any minimum but the start. A hop's end may fall further. A single hop may be undone, so these aren't the activation energies of diffusion. Climbing-image nudged elastic bands (NEBs) ran towards the likeliest neighbouring minima. A saddle was sought at each hump, and any that converged was relaxed down both sides, until saddles, or NEBs with no hump, joined the two ends, or a few rounds had run. The lowest hops found are given, with each sort of end in turn. Rates are from harmonic transition-state theory with quantum modes and no thermal expansion, times Skodje and Truhlar's tunnelling factor for a parabolic barrier. A prefactor is one saddle's rate divided by exp(−barrier/kT), so it includes the zero-point energy, which the barrier leaves out. Every method's rate has r²SCAN's prefactor, in which any other mode within 15 cm⁻¹ of zero counts as 15. The modes are the whole cell's, at the lower cutoff. Structures and charges are r²SCAN's. A way that was still unjoined after a few rounds of NEBs was dropped, unless those put it under every joined hop, in which case more were run. In, Ga and Zn count as bonded to O, F or N within 2.65, 2.35 and 2.5 Å, and to Cl within 0.35 more. Two anions are bonded within 2.1 Å, or 2.3 with Cl. A metal's count of O leaves out an added O₂. Its bond to O is broken or made if it passes that length by 0.15 Å on both sides.", "film's_making": "The film is modelled by 8 cubic, periodic and stoichiometric cells of 154 atoms, with no surface and no hydrogen of their own. A learned potential cooled each from a melt, at 10 K/ps from 1,900 to 700 K, at no pressure. r²SCAN relaxed the cells to zero pressure, though a cube keeps a shear stress of about 1 GPa, and aged them: it put a vacancy (neutral, and +2) or a proton at each O, or a hydride beside each metal atom, relaxed, undid that and relaxed again, and kept any form that was over 0.04 eV lower with no O–O or metal–metal bond. A wider search can still find lower ones. A sputtered or ALD film isn't made so, and its structure may differ.", "known_errors": "At 14 sites of seven such defects in two compositions, r²SCAN's search was repeated with about twice the starts and paths. Two, of F and Cl in an O's place, found lower starts and hadn't ended. Of the others' 14 lowest barriers, eight stayed within 0.05 eV, and six fell, by 3 to 23%, so a lower hop is often missed. Converged again in cells four times as large, in r²SCAN at the lower cutoff, 13 barriers moved by 0.06 eV (root mean square; 4% of their mean), and one of them by about 20%. Another, which moves 26 atoms, didn't converge there. At the same structures, 94 r²SCAN barriers, none of them O₂'s, differed in VASP by 0.05 eV (root mean square; 4% of their mean), and the oxide ion's by 9%. Against the RPA at the same structures, 131 barriers of F, Cl, N₂ and the oxide ion differed by 8% in r²SCAN, 4% in HSE06, 5% in DD-PBE0 and 14% in HISS (root mean squares, over their mean of 1.3 eV). These defects' prefactors weren't tested, and nor was the harmonic approximation.", "lab_check": "We know of no measured barrier or rate that is surely this defect's, so these values are unchecked.", "cell": {"atoms": "In7 Ga21 Zn42 O84", "side_Å": 12.43, "film's_density_g/cm³": 5.44}, "site": "cell 6, site 96 (In3Zn), an O that was chosen at random, apart from its cell's others", "charges": [{"charge": "+1", "start": {"it_is": "a fluoride ion", "its_anions": [{"atom": "F", "its_metals_(and_how_many_O_each_has)": "In at 2.19 Å (4 O), In at 2.42 Å (5 O), In at 2.53 Å (5 O)", "Bader_charge_e": -0.81}]}, "search": "18 relaxations at neighbouring places, 20 NEBs and 20 saddles, some of which may be the same", "hops": [{"hop": "F moves to another place", "its_move_Å": 4.58, "its_metals": {"kept": "none", "lost": "In3", "gained": "GaZn"}, "from_its_site_at_the_start_and_the_end_Å": [0.2, 4.4], "an_O_ends_within_1_Å_of_where_it_was": false, "saddles_on_the_way": 1, "film's_change": {"furthest_move": "F by 4.58 Å", "move_over_0.5_Å": "1 F, 1 O, 2 Zn and 1 Ga", "bonds_broken": "1 Ga–O and 4 Zn–O", "bonds_made": "1 Ga–O and 1 Zn–O"}, "saddle": {"its_unstable_mode_moves_most": "F", "its_anions": [{"atom": "F", "its_metals_(and_how_many_O_each_has)": "Zn at 1.97 Å (3 O), Zn at 2.36 Å (4 O)", "Bader_charge_e": -0.81}], "atoms_within_3.5_Å_of_the_moving_F_xyz": "F 0.00 0.00 0.00; Zn 1.40 1.02 0.95; Zn 0.29 -1.82 1.47; O 0.11 -1.34 -2.23; O 0.95 -0.17 2.45; O -1.57 -1.23 1.86; Zn -1.66 -0.55 -2.14; In 2.09 -1.18 -1.60; Zn -2.76 -0.77 0.38; O 2.84 0.53 -0.29; O 0.61 2.83 1.15; Zn -0.92 0.22 3.01; O -2.18 -2.18 -0.93; Ga -0.36 -2.95 -1.41; Ga -1.26 2.93 1.02; O -0.21 -3.44 0.41", "imaginary_wavenumber_cm⁻¹": 108}, "end": {"it_is": "a fluoride ion", "its_anions": [{"atom": "F", "its_metals_(and_how_many_O_each_has)": "Ga at 2.02 Å (4 O), Zn at 2.10 Å (3 O)", "Bader_charge_e": -0.8}]}, "end_over_the_start_eV": {"r²SCAN": 0.91, "HSE06": 0.89, "DD-PBE0": 0.89, "HISS": 0.86, "HSE06, relaxed": 0.89}, "barrier_eV": {"r²SCAN": 1.7, "HSE06": 1.71, "DD-PBE0": 1.72, "HISS": 1.73, "HSE06, relaxed": 1.71}, "barrier's_range_across_methods": {"eV": 0.02, "percent_of_their_mean": 1}, "repeats": [{"method": "r²SCAN in VASP 6.6.1, with its usual PAW potentials (In_d, Ga_d, Zn, O and F), at 600 eV and at the same k-point and structures. Where a filled level lies within 0.5 eV of the conduction edge, the lower of a singlet and a triplet is taken. A charged cell's PBEsol start warns of BRMIX, as it begins from neutral atoms.", "barrier_eV": 1.77}], "zero-point_change_eV": 0.01, "rates": {"100 °C": {"prefactor_THz": 29.0, "log10_of_the_rate_per_second": {"r²SCAN": -9.6, "HSE06": -9.7, "DD-PBE0": -9.8, "HISS": -9.9, "HSE06, relaxed": -9.7}, "range_in_decades": 0.3}, "250 °C": {"prefactor_THz": 34.0, "log10_of_the_rate_per_second": {"r²SCAN": -2.9, "HSE06": -3.0, "DD-PBE0": -3.1, "HISS": -3.1, "HSE06, relaxed": -3.0}, "range_in_decades": 0.2}, "400 °C": {"prefactor_THz": 37.0, "log10_of_the_rate_per_second": {"r²SCAN": 0.8, "HSE06": 0.8, "DD-PBE0": 0.7, "HISS": 0.6, "HSE06, relaxed": 0.7}, "range_in_decades": 0.2}}}], "barriers_of_the_other_hops_that_were_found,_in_r²SCAN_at_the_lower_cutoff_eV": [1.94, 2.29, 2.79, 2.84]}], "note_on_the_runs": "A run of rough relaxations has up to four, with the time of all and the steps of the longest.", "run_times": ["rough r²SCAN relaxations of a search, in our DFT code, 5 runs (154 atoms): 572 to 2,800 s each on 4 vCPUs (AMD EPYC, AMD EPYC 9755, Intel Xeon).", "rough r²SCAN bands, with their saddles and descents, in our DFT code, 20 runs (154 atoms): 231 to 4,693 s each on 4 vCPUs (AMD EPYC, AMD EPYC 9755, Intel Xeon).", "r²SCAN saddle search and single point, in our DFT code (154 atoms): 189 s on 8 vCPUs (AMD EPYC).", "single points in HSE06, DD-PBE0, HISS, with the search for lower states, in our DFT code, 2 runs (154 atoms): 37 to 38 s each on one H100.", "HSE06 saddle search and single point, in our DFT code (154 atoms): 29 s on one H100.", "r²SCAN relaxation and single point, in our DFT code (154 atoms): 166 s on 8 vCPUs (AMD EPYC).", "HSE06 relaxation and single point, in our DFT code (154 atoms): 22 s on one H100.", "the whole cell's rough r²SCAN force constants, by finite differences, in our DFT code, 2 runs (154 atoms): 167 to 189 s each on one H100."]}